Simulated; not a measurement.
{"property": "binding of a point defect to a dislocation", "host": "Mo", "host_structure": "bcc", "dislocation": "1/2⟨111⟩ screw dislocation", "burgers_vector": "1/2⟨111⟩, 2.71 Å long", "line": "⟨111⟩", "defect": "Mo vacancy", "series": ["Substitutes for Mo, and its vacancy, at the 1/2⟨111⟩ screw dislocation in Mo, by defect", "Mo vacancy at the dislocations of Mo, by dislocation", "A vacancy at the 1/2⟨111⟩ screw dislocation in bcc elements, by host"], "definition": "The defect's energy in the perfect crystal less that at its best place found at the core, each over the same cell without it, so that a positive value means attraction. The defect is defined by the atoms added and removed, and may take any shape.", "cell": "A periodic cell of 693 atoms, 8.1 Å long along the line, has two straight dislocations of opposite sign. Each lies 24 Å from the nearest other, and the cell was strained to cancel its mean normal stresses across the line, which leaves shear stresses of up to 0.2 GPa. One dislocation takes the defect.", "method": "Plane-wave PAW DFT in our DFT code, at 0 K, with no vibrations or spin–orbit coupling. Every run has a cutoff of 330 eV (the middle of its fade, and below the program's default for many elements) and Gaussian smearing of 0.25 eV. PBEsol relaxed the structures, at its own lattice. The values in r²SCAN and RPBE are single points on those, scaled to each one's own volume. Each supercell's energy follows our DFT code's search for lower electronic states, magnetic ones included. The reference is a perfect supercell of 216 atoms with the same length along the line. Forces are under 0.02 eV/Å, with the atoms over 11 Å across the line from the defect held, on a 1×1×2 k-mesh that is shifted by a quarter step. Half-shifted meshes of 2×2×6 and 3×3×8 in the two cells, run from the same moments with no new search, change PBEsol's binding by +0.13 eV, which is added to each method's value. They also decide between places within 0.08 eV.", "search": "At the core the learned potential PET-MAD made 23 relaxations, from unlike sites and from random leaps. DFT relaxed 3 structures: the lowest of those and some sites picked for their strain or bonding. The perfect crystal was searched likewise, with 1 in DFT.", "known_errors": "This kind of calculation narrowly missed its check against measurements. r²SCAN gave 9 of 13 bindings within a factor of 1.5 (median error 18%), while H in Al, N in Fe, O in Ta and Ag in Al were 36 to 70% too weak. Differences between like cases had 13 of 16 signs right, but a median error of 53%, where 50% was allowed. That covers only the hosts Al, Fe, Ni, Cu, Ag, Ta and W. In a test with embedded-atom potentials, this cell bound a vacancy 0% more strongly in W and 6% more strongly in Fe than a cell over twice as wide. In 5 DFT repeats, a line at least half as long again changed the binding by 0.015 eV (3%) on average. In 11 random cases, a search twice as wide and from another seed changed none by over 0.03 eV (3%). On nine bindings in Al, Cu, Mo and W, eight of them in smaller cells, r²SCAN in VASP differed by 0.012 eV (2%) on average, and by at most 0.035 eV (9%). On 27 in Al, Nb and Ta it differed by 0.029 eV (4%) on average, and most for Fe, whose moments differed too: by 0.12 eV (14%) in Ta, and by 0.23 eV in Nb, where our DFT code found no binding. In 58 tests of r²SCAN, PBEsol and RPBE on small cells, these settings gave forces within 0.5% of those at 600 eV with the default cores.", "binding_energy_eV": {"PBEsol": 0.86, "r²SCAN": 1.01, "RPBE": 0.88}, "agreement": "All find attraction. They span 0.15 eV, or 16% of their mean size.", "by_place": {"about": "PBEsol's binding at each unlike place that it relaxed, on the relaxations' mesh, plus the finer meshes' change of the best place's binding. So the other rows can be 0.1 eV off.", "columns": ["x from the core's middle (Å)", "y", "the clean site's volume (% over the crystal's)", "nearest atoms", "binding (eV)"], "rows": [[0.0, 1.6, 3.3, "10 Mo at 2.50–3.01 Å from the defect's middle", 0.86], [0.0, -3.0, 1.6, "10 Mo at 2.50–2.93 Å from the defect's middle", 0.68], [-12.9, -11.8, 0.1, "14 Mo at 2.67–3.10 Å from the defect's middle", 0.1, "between the dislocations"]]}, "structures_in_PBEsol": {"about": "Of the main states. Atoms are given in Å from the middle of the defect, with z along the line, and at the core y normal to {110}. The crystal's nearest neighbours are 2.71 Å apart.", "clean_core": {"atoms_unlike_the_crystal's_by_common_neighbour_analysis_in_2.71_ang_of_line": {"other": 3}}, "at_the_core": {"ang_from_the_core's_middle": 1.6, "clean_site's_Voronoi_volume_percent_over_the_crystal's": 3.3, "nearest_atoms": "10 Mo at 2.50–3.01 Å from the defect's middle", "ang_off_its_site": 0.0, "host_atoms_that_moved_over_0.3_bonds": 0, "moment_added_to_the_cell_muB": 0.0, "atoms": ["Mo 2.48 -0.02 0.34", "Mo -2.48 -0.02 -0.34", "Mo -0.03 0.00 2.60", "Mo 0.03 0.00 -2.61", "Mo -1.26 -2.21 -0.83", "Mo 1.26 -2.21 0.83", "Mo 1.27 2.21 -1.07", "Mo -1.28 2.21 1.08", "Mo -1.25 2.21 -1.61", "Mo 1.25 2.21 1.61", "Mo 1.32 -2.29 -1.89", "Mo -1.32 -2.29 1.89", "Mo 2.62 -0.04 -2.35", "Mo -2.62 -0.03 2.36", "Mo -2.56 -0.03 -3.06", "Mo 2.56 -0.03 3.06"]}, "in_the_perfect_crystal": {"nearest_atoms": "14 Mo at 2.68–3.10 Å from the defect's middle", "ang_off_its_site": 0.0, "host_atoms_that_moved_over_0.3_bonds": 0, "moment_added_to_the_cell_muB": 0.0, "atoms": ["Mo -2.53 0.00 -0.89", "Mo 2.53 0.00 0.90", "Mo -1.27 -2.19 0.90", "Mo 1.26 -2.19 -0.90", "Mo 1.27 2.19 -0.90", "Mo -1.26 2.19 0.90", "Mo 0.00 0.00 -2.71", "Mo 0.00 0.00 2.71", "Mo 1.26 -2.18 1.79", "Mo -1.26 2.18 -1.79", "Mo -1.26 -2.18 -1.79", "Mo 2.53 0.00 -1.80", "Mo 1.26 2.19 1.80", "Mo -2.53 0.00 1.80"]}}, "run_times": ["PBEsol relaxation of the host alone in the dipole's cell, with a search for lower electronic states, in our DFT code (693 atoms): 229 s on one H100.", "a search of a defect's sites and shapes, with the learned potential PET-MAD, 2 runs (216 to 693 atoms): 105 to 106 s each on 16 vCPUs (AMD EPYC).", "PBEsol relaxation of the defect in the dipole's cell, with a search for lower electronic states, in our DFT code, 3 runs (692 atoms): 217 to 226 s each on one H200.", "PBEsol single point of the host alone in the dipole's cell, on a finer mesh, in our DFT code (693 atoms): 78 s on one H200.", "PBEsol single point of the defect in the dipole's cell, on a finer mesh, in our DFT code (692 atoms): 86 s on one H200.", "r²SCAN single point of the defect in the dipole's cell, with a search for lower electronic states, in our DFT code (692 atoms): 340 s on one H200.", "r²SCAN single point of the host alone in the dipole's cell, with a search for lower electronic states, in our DFT code (693 atoms): 332 s on one H200.", "RPBE single point of the defect in the dipole's cell, with a search for lower electronic states, in our DFT code (692 atoms): 186 s on one H200.", "RPBE single point of the host alone in the dipole's cell, with a search for lower electronic states, in our DFT code (693 atoms): 180 s on one H200.", "PBEsol relaxation of the host alone in the perfect supercell, with a search for lower electronic states, in our DFT code (216 atoms): 694 s on 16 vCPUs (AMD EPYC).", "PBEsol relaxation of the defect in the perfect supercell, with a search for lower electronic states, in our DFT code (215 atoms): 722 s on 16 vCPUs (AMD EPYC).", "PBEsol single point of the host alone in the perfect supercell, on a finer mesh, in our DFT code (216 atoms): 24 s on one H100.", "PBEsol single point of the defect in the perfect supercell, on a finer mesh, in our DFT code (215 atoms): 27 s on one H200.", "r²SCAN single point of the defect in the perfect supercell, with a search for lower electronic states, in our DFT code (215 atoms): 1,320 s on 16 vCPUs (AMD EPYC).", "r²SCAN single point of the host alone in the perfect supercell, with a search for lower electronic states, in our DFT code (216 atoms): 1,395 s on 16 vCPUs (AMD EPYC).", "RPBE single point of the defect in the perfect supercell, with a search for lower electronic states, in our DFT code (215 atoms): 724 s on 16 vCPUs (AMD EPYC).", "RPBE single point of the host alone in the perfect supercell, with a search for lower electronic states, in our DFT code (216 atoms): 748 s on 16 vCPUs (AMD EPYC)."]}